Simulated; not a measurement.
{"series": "The ideal strength of zinc-blende GaAs in shear on (1 1 1) along [1 1 -2], by its share of P on As sites", "what_changes": "the guest's share, in an ordered cell", "about": "These values are gathered from the members' own records, and the series may have further members that aren't given here. A pair of members is compared in the methods that have both. The methods disagree on it if two put it in opposite orders, each by more than any stated margin, and it's otherwise too close to tell if one is within that margin. Signs are counted likewise. A percentage is null where the mean size is within the margin. Agreement between methods doesn't show that they're right.", "quantities": [{"quantity": "the peak stress, in GPa", "methods_and_checks": ["The ideal strength is the first peak of the true stress against the engineering strain, along a path that keeps the cell's periodicity and the symmetry that the load leaves. It is an upper bound for a crystal with no defects, and real ones usually fail far below it. But where a guest's first peak comes at under 65% of the strain of the pure host's, its path is followed on, and a clearly higher peak is given in its place, unless the cell keeps a strain of over 5% along the load, or a change in energy of over 0.2 eV, once it's unloaded from there. Each functional followed its own path in VASP 6.6.1 (a patched build), but any value of HSE06's is an estimate from a single point. Earlier instabilities were tested only in the pure host. Values of this sort haven't been checked against measurements."], "members": [{"member": "1 of 8 As sites", "note": "HSE06's estimate is rough, since on its coarser k-mesh the same estimate of r²SCAN's own stress is 6% off.", "r2SCAN": 6.52, "PBEsol": 5.15, "RPBE": 5.43, "HSE06": 6.43}, {"member": "1 of 4 As sites", "note": "The peak is far out, so a distortion that the path forbids may well set in much earlier.", "r2SCAN": 6.7, "PBEsol": 5.34, "RPBE": 5.62, "HSE06": 6.5}], "agreement": {"margin": 0.2, "all methods": {"on_each_member's_sign": {"agree": 2, "disagree": 0}, "on_each_pair's_order": {"agree": 0, "disagree": 0, "too_close_to_tell": 1}}, "PBEsol against r2SCAN": {"on_each_member's_sign": {"agree": 2, "disagree": 0}, "on_each_pair's_order": {"agree": 0, "disagree": 0, "too_close_to_tell": 1}, "mean_difference": -1.36, "mean_absolute_difference_as_percent_of_the_mean_size": 20.7, "mean_absolute_difference_in_changes_between_members_as_percent_of_their_mean_size": null}, "RPBE against r2SCAN": {"on_each_member's_sign": {"agree": 2, "disagree": 0}, "on_each_pair's_order": {"agree": 0, "disagree": 0, "too_close_to_tell": 1}, "mean_difference": -1.08, "mean_absolute_difference_as_percent_of_the_mean_size": 16.4, "mean_absolute_difference_in_changes_between_members_as_percent_of_their_mean_size": null}, "HSE06 against r2SCAN": {"on_each_member's_sign": {"agree": 2, "disagree": 0}, "on_each_pair's_order": {"agree": 0, "disagree": 0, "too_close_to_tell": 1}, "mean_difference": -0.145, "mean_absolute_difference_as_percent_of_the_mean_size": 2.2, "mean_absolute_difference_in_changes_between_members_as_percent_of_their_mean_size": null}}}, {"quantity": "the peak stress's change from the pure host's, in per cent", "methods_and_checks": ["The ideal strength is the first peak of the true stress against the engineering strain, along a path that keeps the cell's periodicity and the symmetry that the load leaves. It is an upper bound for a crystal with no defects, and real ones usually fail far below it. But where a guest's first peak comes at under 65% of the strain of the pure host's, its path is followed on, and a clearly higher peak is given in its place, unless the cell keeps a strain of over 5% along the load, or a change in energy of over 0.2 eV, once it's unloaded from there. Each functional followed its own path in VASP 6.6.1 (a patched build), but any value of HSE06's is an estimate from a single point. Earlier instabilities were tested only in the pure host. Values of this sort haven't been checked against measurements."], "members": [{"member": "1 of 8 As sites", "note": "HSE06's estimate is rough, since on its coarser k-mesh the same estimate of r²SCAN's own stress is 6% off.", "r2SCAN": 2.5, "PBEsol": 2.1, "RPBE": 2.4}, {"member": "1 of 4 As sites", "note": "The peak is far out, so a distortion that the path forbids may well set in much earlier.", "r2SCAN": 5.4, "PBEsol": 5.8, "RPBE": 6.1}], "agreement": {"margin": 2.0, "all methods": {"on_each_member's_sign": {"agree": 2, "disagree": 0}, "on_each_pair's_order": {"agree": 1, "disagree": 0}}, "PBEsol against r2SCAN": {"on_each_member's_sign": {"agree": 2, "disagree": 0}, "on_each_pair's_order": {"agree": 1, "disagree": 0}, "mean_difference": 0.0, "mean_absolute_difference_as_percent_of_the_mean_size": 10.1, "mean_absolute_difference_in_changes_between_members_as_percent_of_their_mean_size": 27.6}, "RPBE against r2SCAN": {"on_each_member's_sign": {"agree": 2, "disagree": 0}, "on_each_pair's_order": {"agree": 1, "disagree": 0}, "mean_difference": 0.3, "mean_absolute_difference_as_percent_of_the_mean_size": 10.1, "mean_absolute_difference_in_changes_between_members_as_percent_of_their_mean_size": 27.6}}}]}